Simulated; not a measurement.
{"subject": "Diffusion of Zn along the Σ5 (310)[001] symmetric tilt boundary of Rh (fcc)", "series": ["Solutes and the host's own atoms diffusing along the Σ5 (310)[001] symmetric tilt boundary of Rh (fcc), in which the moving element changes", "Diffusion of Zn along grain boundaries of Rh (fcc), in which the boundary changes", "Diffusion of Zn along the Σ5 (310)[001] symmetric tilt boundary of metals, in which the host changes"], "method": "Plane-wave PAW r²SCAN, at a cutoff of 450 eV, with no spin–orbit coupling, zero-point energy, tunnelling or entropy. The periodic cell has 152 sites and one defect, 9.7 Å from its images. Its size is fixed, as are the atoms at its second boundary, 11.8 Å away. The perfect crystal's cell has 108 sites, and meshes that are about as dense. A learned potential proposed the defect's forms and the hops between them, some of several atoms at once, within about 4.5 Å of the boundary. An optimiser of ours then relaxed on r²SCAN's forces the forms that might be lowest, and the forms and saddles of the lowest routes, aiming at 0.03 eV/Å, on 4 k-points and with a Gaussian smearing of 0.25 eV. Those runs had no spin. It passed by those of the host's hops that the potential, corrected by the case's DFT results, put about 0.3 eV or more under their route's top. Hops in which atoms pass from site to site in a ring round the cell were left out. Each relaxed hop was traced from end to end, in steps that move no atom by more than about 1 Å, so a short one may have no points but its ends and its top. No frequencies were calculated. Each energy is a single point on 28 k-points, with a search for lower electronic states, extrapolated from a smearing of 0.15 eV. There the program solves a few k-points and interpolates to the rest, and the search's trials take a coarser mesh. The other methods are such single points on r²SCAN's deciding structures, on 28 k-points, scaled to their own volume of Rh: PBEsol (360 eV, lengths × 0.9943) and RPBE (360 eV, lengths × 1.0142). Lengths, charges and moments are r²SCAN's. A route is a chain of hops that carries Zn on without end, at least partly along the named direction, and its migration barrier is its highest point over that defect's lowest form. A guest and its vacancy or extra atom travel together, within about half the cell's width, so routes on which they part are left out. Each activation energy counts from the lowest state in its own cell, so where the boundary binds the mover it can have a higher one than the crystal and still carry more. An activation energy adds the cost of forming that defect from the lowest state of Zn in the same cell, with the host's atoms taken from or given to the perfect crystal.", "known_errors": "In random cases without a gap, a second search, twice as hard and on another potential, changed the easiest direction's value by 0.03 eV on average (2% of the mean value), and by over 0.1 eV in 4 of 32, and the other direction's by 0.02 eV on average (1% of the mean value), and by over 0.1 eV in 3 of 32. In tests, mostly of metals' grain boundaries, a new search in a cell of about twice the area changed the easiest direction's value by 0.15 eV on average (8% of the mean value), and by over 0.1 eV in 7 of 12, and the other direction's by 0.13 eV on average (6% of the mean value), and by over 0.1 eV in 3 of 11. One ordered boundary or interface at 0 K isn't a real one, which is more disordered and has many routes.", "lab_check": "This sort missed its lab check, of activation energies in metals. Differences between guests in one metal were off by 0.41 eV, or 148% of their measured size. Differences between metals' self-diffusion were off by 0.50 eV, or 54% of their measured size. Most guests' measurements are of the triple product, which includes segregation, and were compared with the route's top over the guest in the perfect crystal. The median of three of our higher-energy boundaries stood for a polycrystal. Each was taken in its easiest direction, though a real polycrystal needs the harder ones too.", "clean_boundary": {"method": "r²SCAN", "crystal": "fcc", "sigma": 5, "disorientation_deg": 36.87, "energy_J_m2": 1.458, "excess_volume_A": 0.35, "work_of_separation_J_m2": 4.14, "roomiest_hole_radius_A": 2.08, "roomiest_hole_radius_in_the_bulk_A": 1.9, "repeat_in_coincidence_cells": 1, "found_by": "A search of 3,467 trials on interatomic potentials, ranked by the learned PET-MAD, varied the grains' slide, the boundary's number of atoms and its repeat, at the crystal's composition. r²SCAN relaxed the lowest candidates, and this is the lowest of those that ended soundly, or the simplest that ties with it."}, "doubts": ["Some of these results are doubtful; see the notes after them."], "in_the_perfect_crystal": [{"defect": "Zn on a site", "searched": {"PET-MAD": {"starts": 5, "forms": 1}, "r²SCAN": {"forms": 1}}, "forms": [{"form": "A", "Zn": {"neighbours_A": {"Rh": [2.69, 2.69, 2.69, 2.69, 2.69, 2.69, 2.69, 2.69, 2.69, 2.69, 2.69, 2.69]}, "next_atom_beyond_those_A": 3.79, "Voronoi_volume_A3": 13.7, "from_the_nearest_Rh_site_A": 0.0, "Bader_charge_e": 0.52}, "over_the_lowest_form_eV": {"r²SCAN": 0.0}}], "lowest_form_over_the_lowest_state_of_Zn_here_eV": {"r²SCAN": 0.0, "PBEsol": 0.0, "RPBE": 0.0}}, {"defect": "Zn in place of Rh, with one Rh vacancy", "searched": {"PET-MAD": {"starts": 20, "forms": 5, "paths": 11}, "r²SCAN": {"forms": 4, "paths": 2, "further_tops_looked_at": 2}}, "forms": [{"form": "A", "Zn": {"neighbours_A": {"Rh": [2.68, 2.68, 2.68, 2.68, 2.69, 2.69, 2.7, 2.7, 2.7, 2.7, 2.71, 2.73]}, "next_atom_beyond_those_A": 3.77, "Voronoi_volume_A3": 13.8, "from_the_nearest_Rh_site_A": 0.03, "Bader_charge_e": 0.53}, "emptiest_Rh_site_before_it_was_emptied": {"neighbours_A": {"Rh": [2.69, 2.69, 2.69, 2.69, 2.69, 2.69, 2.69, 2.69, 2.69, 2.69, 2.69, 2.69]}, "next_atom_beyond_those_A": 3.8, "Voronoi_volume_A3": 13.7}, "nearest_atom_to_that_site_now_A": 2.63, "Zn_to_that_A": 5.35, "over_the_lowest_form_eV": {"r²SCAN": 0.0}}, {"form": "B", "Zn": {"neighbours_A": {"Rh": [2.65, 2.65, 2.65, 2.65, 2.67, 2.68, 2.72, 2.72, 2.72, 2.72, 2.76]}, "next_atom_beyond_those_A": 3.7, "Voronoi_volume_A3": 14.9, "from_the_nearest_Rh_site_A": 0.08, "Bader_charge_e": 0.5}, "emptiest_Rh_site_before_it_was_emptied": {"neighbours_A": {"Rh": [2.69, 2.69, 2.69, 2.69, 2.69, 2.69, 2.69, 2.69, 2.69, 2.69, 2.69, 2.69]}, "next_atom_beyond_those_A": 3.8, "Voronoi_volume_A3": 13.7}, "nearest_atom_to_that_site_now_A": 2.61, "Zn_to_that_A": 2.61, "over_the_lowest_form_eV": {"r²SCAN": 0.01}}, {"form": "C", "Zn": {"neighbours_A": {"Rh": [2.68, 2.68, 2.68, 2.69, 2.69, 2.69, 2.69, 2.69, 2.69, 2.69, 2.71, 2.71]}, "next_atom_beyond_those_A": 3.79, "Voronoi_volume_A3": 13.8, "from_the_nearest_Rh_site_A": 0.0, "Bader_charge_e": 0.51}, "emptiest_Rh_site_before_it_was_emptied": {"neighbours_A": {"Rh": [2.69, 2.69, 2.69, 2.69, 2.69, 2.69, 2.69, 2.69, 2.69, 2.69, 2.69, 2.69]}, "next_atom_beyond_those_A": 3.8, "Voronoi_volume_A3": 13.7}, "nearest_atom_to_that_site_now_A": 2.64, "Zn_to_that_A": 4.65, "over_the_lowest_form_eV": {"r²SCAN": 0.03}}, {"form": "D", "Zn": {"neighbours_A": {"Rh": [2.68, 2.68, 2.69, 2.69, 2.69, 2.69, 2.69, 2.69, 2.69, 2.69, 2.7, 2.7]}, "next_atom_beyond_those_A": 3.79, "Voronoi_volume_A3": 13.8, "from_the_nearest_Rh_site_A": 0.0, "Bader_charge_e": 0.51}, "emptiest_Rh_site_before_it_was_emptied": {"neighbours_A": {"Rh": [2.69, 2.69, 2.69, 2.69, 2.69, 2.69, 2.69, 2.69, 2.69, 2.69, 2.69, 2.69]}, "next_atom_beyond_those_A": 3.8, "Voronoi_volume_A3": 13.7}, "nearest_atom_to_that_site_now_A": 2.64, "Zn_to_that_A": 6.01, "over_the_lowest_form_eV": {"r²SCAN": 0.07}}], "lowest_form_over_the_lowest_state_of_Zn_here_eV": {"r²SCAN": 1.78, "PBEsol": 2.0, "RPBE": 1.65}, "main_hops": [{"hop": 1, "between_forms": ["B", "B"], "atoms_that_move_A": [["Zn", 2.53]], "Zn_at_the_top": {"neighbours_A": {"Rh": [2.43, 2.43, 2.43, 2.43]}, "next_atom_beyond_those_A": 2.94, "Voronoi_volume_A3": 17.1, "Bader_charge_e": 0.53}, "top_over_its_two_ends_eV": {"r²SCAN": [0.7, 0.7]}, "top_over_the_lowest_form_eV": {"r²SCAN": 0.71}}, {"hop": 2, "between_forms": ["B", "B"], "atoms_that_move_A": [["Rh", 2.65]], "Rh_at_the_top": {"neighbours_A": {"Rh": [2.44, 2.48, 2.5, 2.85, 2.86, 2.97, 2.97], "Zn": [2.45]}, "next_atom_beyond_those_A": 3.47, "Voronoi_volume_A3": 17.2, "Bader_charge_e": -0.0}, "top_over_its_two_ends_eV": {"r²SCAN": [1.69, 1.69]}, "top_over_the_lowest_form_eV": {"r²SCAN": 1.7}}], "lowest_route_in_any_direction": {"hops_in_a_repeat": 4, "repeat_A": 2.69, "highest_hop": 2, "migration_barrier_eV": {"r²SCAN": 1.7, "PBEsol": 1.82, "RPBE": 1.59}}}, {"defect": "Zn as an interstitial, or on a site beside an interstitial Rh atom", "not_calculated": "The learned potential put this defect's forms, and any routes that it found, over 1 eV above another's."}], "at_the_boundary": [{"defect": "Zn on a site", "searched": {"PET-MAD": {"starts": 23, "forms": 7}, "r²SCAN": {"forms": 4}}, "forms": [{"form": "A", "Zn": {"height_A": 1.84, "neighbours_A": {"Rh": [2.44, 2.56, 2.59, 2.59, 2.6, 2.61, 2.68, 2.69, 2.76, 2.76]}, "next_atom_beyond_those_A": 3.61, "Voronoi_volume_A3": 14.1, "from_the_nearest_Rh_site_A": 0.08, "Bader_charge_e": 0.47}, "over_the_lowest_form_eV": {"r²SCAN": 0.0}}, {"form": "B", "Zn": {"height_A": 0.59, "neighbours_A": {"Rh": [2.45, 2.58, 2.58, 2.61, 2.62, 2.69, 2.69, 2.72, 2.73]}, "next_atom_beyond_those_A": 3.2, "Voronoi_volume_A3": 14.4, "from_the_nearest_Rh_site_A": 0.02, "Bader_charge_e": 0.4}, "over_the_lowest_form_eV": {"r²SCAN": 0.03}}, {"form": "C", "Zn": {"height_A": 0.92, "neighbours_A": {"Rh": [2.67, 2.67, 2.69, 2.69, 2.76, 2.77, 2.77, 2.77, 2.78, 2.81]}, "next_atom_beyond_those_A": 3.24, "Voronoi_volume_A3": 16.1, "from_the_nearest_Rh_site_A": 0.07, "Bader_charge_e": 0.52}, "over_the_lowest_form_eV": {"r²SCAN": 0.04}}], "lowest_form_over_the_lowest_state_of_Zn_here_eV": {"r²SCAN": 0.0, "PBEsol": 0.0, "RPBE": 0.0}}, {"defect": "Zn in place of Rh, with one Rh vacancy", "searched": {"PET-MAD": {"starts": 167, "forms": 149, "paths": 589}, "r²SCAN": {"forms": 29, "paths": 16, "further_tops_looked_at": 29}}, "forms": [{"form": "A", "Zn": {"height_A": 0.24, "neighbours_A": {"Rh": [2.64, 2.64, 2.69, 2.7, 2.76, 2.76, 2.78, 2.82, 2.85]}, "next_atom_beyond_those_A": 3.32, "Voronoi_volume_A3": 17.4, "from_the_nearest_Rh_site_A": 0.39, "Bader_charge_e": 0.44}, "emptiest_Rh_site_before_it_was_emptied": {"height_A": 1.77, "neighbours_A": {"Rh": [2.45, 2.6, 2.63, 2.63, 2.64, 2.64, 2.67, 2.67, 2.72, 2.72]}, "next_atom_beyond_those_A": 3.56, "Voronoi_volume_A3": 14.3}, "nearest_atom_to_that_site_now_A": 2.07, "Zn_to_that_A": 2.07, "over_the_lowest_form_eV": {"r²SCAN": 0.0}}, {"form": "B", "Zn": {"height_A": 0.64, "neighbours_A": {"Rh": [2.51, 2.51, 2.53, 2.6, 2.6, 2.68, 2.78, 2.87, 2.88]}, "next_atom_beyond_those_A": 3.48, "Voronoi_volume_A3": 15.5, "from_the_nearest_Rh_site_A": 0.34, "Bader_charge_e": 0.39}, "emptiest_Rh_site_before_it_was_emptied": {"height_A": 1.77, "neighbours_A": {"Rh": [2.45, 2.6, 2.63, 2.63, 2.64, 2.64, 2.67, 2.67, 2.72, 2.72]}, "next_atom_beyond_those_A": 3.56, "Voronoi_volume_A3": 14.3}, "nearest_atom_to_that_site_now_A": 2.21, "Zn_to_that_A": 2.27, "over_the_lowest_form_eV": {"r²SCAN": 0.03}}, {"form": "C", "Zn": {"height_A": 0.58, "neighbours_A": {"Rh": [2.43, 2.56, 2.57, 2.6, 2.62, 2.71, 2.71, 2.72, 2.73]}, "next_atom_beyond_those_A": 3.23, "Voronoi_volume_A3": 14.3, "from_the_nearest_Rh_site_A": 0.01, "Bader_charge_e": 0.4}, "emptiest_Rh_site_before_it_was_emptied": {"height_A": 1.77, "neighbours_A": {"Rh": [2.45, 2.6, 2.63, 2.63, 2.64, 2.64, 2.67, 2.67, 2.72, 2.72]}, "next_atom_beyond_those_A": 3.56, "Voronoi_volume_A3": 14.3}, "nearest_atom_to_that_site_now_A": 2.19, "Zn_to_that_A": 4.53, "over_the_lowest_form_eV": {"r²SCAN": 0.06}}, {"form": "D", "Zn": {"height_A": 0.93, "neighbours_A": {"Rh": [2.63, 2.68, 2.69, 2.72, 2.72, 2.76, 2.76, 2.79, 2.8]}, "next_atom_beyond_those_A": 3.18, "Voronoi_volume_A3": 16.7, "from_the_nearest_Rh_site_A": 0.06, "Bader_charge_e": 0.49}, "emptiest_Rh_site_before_it_was_emptied": {"height_A": 1.77, "neighbours_A": {"Rh": [2.45, 2.6, 2.63, 2.63, 2.64, 2.64, 2.67, 2.67, 2.72, 2.72]}, "next_atom_beyond_those_A": 3.56, "Voronoi_volume_A3": 14.3}, "nearest_atom_to_that_site_now_A": 2.2, "Zn_to_that_A": 2.73, "over_the_lowest_form_eV": {"r²SCAN": 0.06}}, {"form": "E", "Zn": {"height_A": 0.56, "neighbours_A": {"Rh": [2.59, 2.64, 2.64, 2.77, 2.82, 2.85, 2.96, 2.96, 2.98, 3.15, 3.26]}, "next_atom_beyond_those_A": 3.3, "Voronoi_volume_A3": 17.5, "from_the_nearest_Rh_site_A": 0.65, "Bader_charge_e": 0.51}, "emptiest_Rh_site_before_it_was_emptied": {"height_A": 0.58, "neighbours_A": {"Rh": [2.45, 2.59, 2.59, 2.6, 2.61, 2.7, 2.7, 2.72, 2.72]}, "next_atom_beyond_those_A": 3.22, "Voronoi_volume_A3": 14.4}, "nearest_atom_to_that_site_now_A": 2.21, "Zn_to_that_A": 2.21, "over_the_lowest_form_eV": {"r²SCAN": 0.12}}, {"form": "F", "Zn": {"height_A": 0.6, "neighbours_A": {"Rh": [2.44, 2.55, 2.58, 2.62, 2.66, 2.67, 2.71, 2.79]}, "next_atom_beyond_those_A": 3.17, "Voronoi_volume_A3": 16.4, "from_the_nearest_Rh_site_A": 0.12, "Bader_charge_e": 0.42}, "emptiest_Rh_site_before_it_was_emptied": {"height_A": 0.99, "neighbours_A": {"Rh": [2.7, 2.7, 2.72, 2.72, 2.72, 2.72, 2.73, 2.73, 2.73, 2.77]}, "next_atom_beyond_those_A": 3.31, "Voronoi_volume_A3": 16.0}, "nearest_atom_to_that_site_now_A": 2.6, "Zn_to_that_A": 2.6, "over_the_lowest_form_eV": {"r²SCAN": 0.2}}, {"form": "G", "Zn": {"height_A": 1.83, "neighbours_A": {"Rh": [2.42, 2.55, 2.57, 2.57, 2.58, 2.62, 2.71, 2.72, 2.98, 2.98]}, "next_atom_beyond_those_A": 3.56, "Voronoi_volume_A3": 14.8, "from_the_nearest_Rh_site_A": 0.14, "Bader_charge_e": 0.46}, "emptiest_Rh_site_before_it_was_emptied": {"height_A": 0.58, "neighbours_A": {"Rh": [2.45, 2.59, 2.59, 2.6, 2.61, 2.7, 2.7, 2.72, 2.72]}, "next_atom_beyond_those_A": 3.22, "Voronoi_volume_A3": 14.4}, "nearest_atom_to_that_site_now_A": 2.21, "Zn_to_that_A": 3.79, "over_the_lowest_form_eV": {"r²SCAN": 0.27}}, {"form": "H", "Zn": {"height_A": 1.83, "neighbours_A": {"Rh": [2.45, 2.56, 2.58, 2.59, 2.6, 2.6, 2.67, 2.72, 2.75]}, "next_atom_beyond_those_A": 3.6, "Voronoi_volume_A3": 15.5, "from_the_nearest_Rh_site_A": 0.09, "Bader_charge_e": 0.45}, "emptiest_Rh_site_before_it_was_emptied": {"height_A": 0.99, "neighbours_A": {"Rh": [2.7, 2.7, 2.72, 2.72, 2.72, 2.72, 2.73, 2.73, 2.73, 2.77]}, "next_atom_beyond_those_A": 3.31, "Voronoi_volume_A3": 16.0}, "nearest_atom_to_that_site_now_A": 2.67, "Zn_to_that_A": 2.69, "over_the_lowest_form_eV": {"r²SCAN": 0.29}}, {"form": "I", "Zn": {"height_A": 0.58, "neighbours_A": {"Rh": [2.44, 2.57, 2.58, 2.6, 2.62, 2.7, 2.71, 2.71, 2.72]}, "next_atom_beyond_those_A": 3.2, "Voronoi_volume_A3": 14.3, "from_the_nearest_Rh_site_A": 0.03, "Bader_charge_e": 0.4}, "emptiest_Rh_site_before_it_was_emptied": {"height_A": 2.27, "neighbours_A": {"Rh": [2.59, 2.59, 2.67, 2.67, 2.68, 2.68, 2.69, 2.7, 2.71, 2.71, 2.73]}, "next_atom_beyond_those_A": 3.31, "Voronoi_volume_A3": 14.2}, "nearest_atom_to_that_site_now_A": 2.42, "Zn_to_that_A": 4.25, "over_the_lowest_form_eV": {"r²SCAN": 0.38}}], "lowest_form_over_the_lowest_state_of_Zn_here_eV": {"r²SCAN": 1.27, "PBEsol": 1.36, "RPBE": 1.08}, "main_hops": [{"hop": 1, "between_forms": ["E", "F"], "atoms_that_move_A": [["Zn", 2.09]], "Zn_at_the_top": {"height_A": 0.58, "neighbours_A": {"Rh": [2.43, 2.48, 2.49, 2.67, 2.71, 2.8]}, "next_atom_beyond_those_A": 3.16, "Voronoi_volume_A3": 18.0, "Bader_charge_e": 0.47}, "top_over_its_two_ends_eV": {"r²SCAN": [0.22, 0.14]}, "top_over_the_lowest_form_eV": {"r²SCAN": 0.34}}, {"hop": 2, "between_forms": ["D", "H"], "atoms_that_move_A": [["Zn", 2.7]], "Zn_at_the_top": {"height_A": 1.43, "neighbours_A": {"Rh": [2.34, 2.4, 2.54, 2.64, 2.74, 2.89]}, "next_atom_beyond_those_A": 2.97, "Voronoi_volume_A3": 17.6, "Bader_charge_e": 0.49}, "top_over_its_two_ends_eV": {"r²SCAN": [0.7, 0.48]}, "top_over_the_lowest_form_eV": {"r²SCAN": 0.76}}, {"hop": 3, "between_forms": ["one that isn't listed", "C"], "atoms_that_move_A": [["Rh", 2.3]], "Rh_at_the_top": {"height_A": 1.1, "neighbours_A": {"Rh": [2.44, 2.45, 2.45]}, "next_atom_beyond_those_A": 2.79, "Voronoi_volume_A3": 17.4, "Bader_charge_e": 0.03}, "top_over_the_lowest_form_eV": {"r²SCAN": 0.84}}, {"hop": 4, "between_forms": ["one that isn't listed", "one that isn't listed"], "atoms_that_move_A": [["Rh", 2.63]], "Rh_at_the_top": {"height_A": 1.61, "neighbours_A": {"Rh": [2.46, 2.5, 2.51, 2.64, 2.65, 2.83, 2.92, 2.98]}, "next_atom_beyond_those_A": 3.15, "Voronoi_volume_A3": 16.9, "Bader_charge_e": 0.03}, "top_over_the_lowest_form_eV": {"r²SCAN": 0.86}}, {"hop": 5, "between_forms": ["C", "I"], "atoms_that_move_A": [["Rh", 2.64]], "Rh_at_the_top": {"height_A": 1.59, "neighbours_A": {"Rh": [2.43, 2.49, 2.51, 2.63, 2.66, 2.8, 2.83, 3.04]}, "next_atom_beyond_those_A": 3.2, "Voronoi_volume_A3": 16.8, "Bader_charge_e": 0.03}, "top_over_its_two_ends_eV": {"r²SCAN": [0.81, 0.49]}, "top_over_the_lowest_form_eV": {"r²SCAN": 0.87}}, {"hop": 6, "between_forms": ["one that isn't listed", "one that isn't listed"], "atoms_that_move_A": [["Rh", 2.3]], "Rh_at_the_top": {"height_A": 1.12, "neighbours_A": {"Rh": [2.42, 2.44, 2.45]}, "next_atom_beyond_those_A": 2.73, "Voronoi_volume_A3": 17.3, "Bader_charge_e": -0.01}, "top_over_the_lowest_form_eV": {"r²SCAN": 0.87}}, {"hop": 7, "between_forms": ["G", "H"], "atoms_that_move_A": [["Rh", 2.22]], "Rh_at_the_top": {"height_A": 0.57, "neighbours_A": {"Rh": [2.43, 2.51, 2.52, 2.67, 2.68, 2.77]}, "next_atom_beyond_those_A": 3.11, "Voronoi_volume_A3": 17.9, "Bader_charge_e": 0.01}, "top_over_its_two_ends_eV": {"r²SCAN": [0.6, 0.59]}, "top_over_the_lowest_form_eV": {"r²SCAN": 0.87}}, {"hop": 8, "between_forms": ["one that isn't listed", "F"], "atoms_that_move_A": [["Rh", 2.56]], "Rh_at_the_top": {"height_A": 0.16, "neighbours_A": {"Rh": [2.4, 2.49, 2.56, 2.68, 2.76, 2.83, 3.05]}, "next_atom_beyond_those_A": 3.23, "Voronoi_volume_A3": 18.2, "Bader_charge_e": 0.03}, "top_over_the_lowest_form_eV": {"r²SCAN": 0.89}}], "lowest_route_along_[001]": {"hops_in_a_repeat": 14, "repeat_A": {"[001]": 3.8, "[1-30]": 0.0}, "highest_hop": 8, "migration_barrier_eV": {"r²SCAN": 0.89, "PBEsol": 0.99, "RPBE": 0.88}}, "lowest_route_along_[1-30]": {"hops_in_a_repeat": 26, "repeat_A": {"[001]": 0.0, "[1-30]": 6.01}, "highest_hop": 8, "migration_barrier_eV": {"r²SCAN": 0.89, "PBEsol": 1.0, "RPBE": 0.88}}}, {"defect": "Zn as an interstitial, or on a site beside an interstitial Rh atom", "searched": {"PET-MAD": {"starts": 146, "forms": 41, "paths": 645}, "r²SCAN": {"forms": 10, "paths": 8, "further_tops_looked_at": 3}}, "forms": [{"form": "A", "Zn": {"height_A": 0.8, "neighbours_A": {"Rh": [2.38, 2.38, 2.45, 2.45, 2.5, 2.51, 2.51, 2.7]}, "next_atom_beyond_those_A": 3.04, "Voronoi_volume_A3": 12.9, "from_the_nearest_Rh_site_A": 1.68, "Bader_charge_e": 0.42}, "host_atoms_well_off_their_sites": 1, "over_the_lowest_form_eV": {"r²SCAN": 0.0}}, {"form": "B", "Zn": {"height_A": 1.21, "neighbours_A": {"Rh": [2.43, 2.47, 2.48, 2.51, 2.59, 2.67, 2.73, 2.78, 2.88]}, "next_atom_beyond_those_A": 3.08, "Voronoi_volume_A3": 14.3, "from_the_nearest_Rh_site_A": 1.48, "Bader_charge_e": 0.45}, "host_atoms_well_off_their_sites": 3, "over_the_lowest_form_eV": {"r²SCAN": 0.24}}, {"form": "C", "Zn": {"height_A": 1.88, "neighbours_A": {"Rh": [2.48, 2.49, 2.52, 2.55, 2.6, 2.62, 2.65, 2.71, 2.72, 2.9]}, "next_atom_beyond_those_A": 3.58, "Voronoi_volume_A3": 13.9, "from_the_nearest_Rh_site_A": 0.22, "Bader_charge_e": 0.45}, "Rh_atom_farthest_off_a_site": {"height_A": 1.18, "neighbours_A": {"Rh": [2.48, 2.5, 2.5, 2.52, 2.71, 2.72, 2.73, 2.93, 2.94, 3.22], "Zn": [2.6]}, "next_atom_beyond_those_A": 3.59, "Voronoi_volume_A3": 14.4, "from_the_nearest_Rh_site_A": 1.59}, "Zn_to_that_A": 2.6, "host_atoms_well_off_their_sites": 4, "over_the_lowest_form_eV": {"r²SCAN": 0.34}}, {"form": "D", "Zn": {"height_A": 0.1, "neighbours_A": {"Rh": [2.48, 2.49, 2.51, 2.64, 2.68, 2.74, 2.74, 2.75, 2.78, 2.86]}, "next_atom_beyond_those_A": 3.21, "Voronoi_volume_A3": 14.6, "from_the_nearest_Rh_site_A": 1.09, "Bader_charge_e": 0.49}, "Rh_atom_farthest_off_a_site": {"height_A": 1.17, "neighbours_A": {"Rh": [2.45, 2.51, 2.52, 2.6, 2.67, 2.72, 2.76, 2.88, 3.0], "Zn": [2.48]}, "next_atom_beyond_those_A": 3.35, "Voronoi_volume_A3": 14.3, "from_the_nearest_Rh_site_A": 1.53}, "Zn_to_that_A": 2.48, "host_atoms_well_off_their_sites": 3, "over_the_lowest_form_eV": {"r²SCAN": 0.54}}, {"form": "E", "Zn": {"height_A": 1.72, "neighbours_A": {"Rh": [2.52, 2.57, 2.68, 2.68, 2.68, 2.68, 2.69, 2.69, 2.7, 2.71]}, "next_atom_beyond_those_A": 3.53, "Voronoi_volume_A3": 14.7, "from_the_nearest_Rh_site_A": 0.05, "Bader_charge_e": 0.48}, "Rh_atom_farthest_off_a_site": {"height_A": 1.21, "neighbours_A": {"Rh": [2.45, 2.49, 2.51, 2.53, 2.62, 2.64, 2.75, 2.77, 2.84]}, "next_atom_beyond_those_A": 3.11, "Voronoi_volume_A3": 14.4, "from_the_nearest_Rh_site_A": 1.46}, "Zn_to_that_A": 4.57, "host_atoms_well_off_their_sites": 4, "over_the_lowest_form_eV": {"r²SCAN": 0.55}}, {"form": "F", "Zn": {"height_A": 1.13, "neighbours_A": {"Rh": [2.61, 2.64, 2.67, 2.68, 2.69, 2.7, 2.7, 2.71, 2.71, 2.73, 2.76]}, "next_atom_beyond_those_A": 3.57, "Voronoi_volume_A3": 14.5, "from_the_nearest_Rh_site_A": 0.15, "Bader_charge_e": 0.49}, "Rh_atom_farthest_off_a_site": {"height_A": 1.12, "neighbours_A": {"Rh": [2.46, 2.49, 2.53, 2.54, 2.57, 2.7, 2.71, 2.9, 3.02, 3.2], "Zn": [2.69]}, "next_atom_beyond_those_A": 3.61, "Voronoi_volume_A3": 14.3, "from_the_nearest_Rh_site_A": 1.62}, "Zn_to_that_A": 2.69, "host_atoms_well_off_their_sites": 4, "over_the_lowest_form_eV": {"r²SCAN": 0.64}}], "lowest_form_over_the_lowest_state_of_Zn_here_eV": {"r²SCAN": 0.59, "PBEsol": 0.63, "RPBE": 0.59}, "main_hops": [{"hop": 1, "between_forms": ["C", "B"], "atoms_that_move_A": [["Zn", 1.38], ["Rh", 1.34], ["Rh", 1.07], ["Rh", 1.02], ["Rh", 0.99]], "Zn_at_the_top": {"height_A": 1.66, "neighbours_A": {"Rh": [2.4, 2.46, 2.47, 2.48, 2.58, 2.6, 2.6]}, "next_atom_beyond_those_A": 2.89, "Voronoi_volume_A3": 14.1, "Bader_charge_e": 0.46}, "top_over_its_two_ends_eV": {"r²SCAN": [0.12, 0.22]}, "top_over_the_lowest_form_eV": {"r²SCAN": 0.46}}, {"hop": 2, "between_forms": ["E", "C"], "atoms_that_move_A": [["Rh", 1.67], ["Rh", 1.6], ["Rh", 1.44], ["Rh", 1.41], ["Rh", 1.18], ["Rh", 1.18], ["Rh", 1.14]], "Rh_at_the_top": {"height_A": 1.07, "neighbours_A": {"Rh": [2.63, 2.66, 2.7, 2.72, 2.72, 2.73, 2.73, 2.73, 2.73, 2.74], "Zn": [2.68]}, "next_atom_beyond_those_A": 3.52, "Voronoi_volume_A3": 14.8, "Bader_charge_e": -0.05}, "top_over_its_two_ends_eV": {"r²SCAN": [0.25, 0.46]}, "top_over_the_lowest_form_eV": {"r²SCAN": 0.8}}, {"hop": 3, "between_forms": ["D", "F"], "atoms_that_move_A": [["Rh", 1.73], ["Rh", 1.67], ["Rh", 1.64], ["Rh", 1.56], ["Zn", 1.23], ["Rh", 1.19], ["Rh", 1.14]], "Zn_at_the_top": {"height_A": 1.01, "neighbours_A": {"Rh": [2.59, 2.64, 2.65, 2.66, 2.67, 2.71, 2.72, 2.73, 2.76, 2.79]}, "next_atom_beyond_those_A": 3.39, "Voronoi_volume_A3": 15.3, "Bader_charge_e": 0.49}, "top_over_its_two_ends_eV": {"r²SCAN": [0.32, 0.22]}, "top_over_the_lowest_form_eV": {"r²SCAN": 0.86}}], "lowest_route_along_[001]": {"hops_in_a_repeat": 6, "repeat_A": {"[001]": 3.8, "[1-30]": 0.0}, "highest_hop": 2, "migration_barrier_eV": {"r²SCAN": 0.8, "PBEsol": 0.84, "RPBE": 0.67}}, "lowest_route_along_[1-30]": {"hops_in_a_repeat": 6, "repeat_A": {"[001]": 0.0, "[1-30]": 6.01}, "highest_hop": 3, "migration_barrier_eV": {"r²SCAN": 0.86, "PBEsol": 0.89, "RPBE": 0.69}}}], "result": {"in the perfect crystal": {"carried_in_r²SCAN_by": "Zn in place of Rh, with one Rh vacancy", "activation_energy_eV": {"r²SCAN": 3.48, "PBEsol": 3.81, "RPBE": 3.24}}, "along [001]": {"carried_in_r²SCAN_by": "Zn as an interstitial, or on a site beside an interstitial Rh atom", "activation_energy_eV": {"r²SCAN": 1.39, "PBEsol": 1.48, "RPBE": 1.27}}, "along [1-30]": {"carried_in_r²SCAN_by": "Zn as an interstitial, or on a site beside an interstitial Rh atom", "activation_energy_eV": {"r²SCAN": 1.45, "PBEsol": 1.52, "RPBE": 1.29}}, "segregation_energy_eV_negative_if_bound": {"r²SCAN": -0.14, "PBEsol": -0.2, "RPBE": -0.14}, "easiest_top_over_the_lowest_state_in_the_perfect_crystal_eV": {"r²SCAN": 1.25, "PBEsol": 1.27, "RPBE": 1.12}, "easiest_direction_less_the_perfect_crystal_eV": {"r²SCAN": -2.09, "PBEsol": -2.34, "RPBE": -1.98}, "agreement": "The methods agree on the sign. In r²SCAN, PBEsol and RPBE the activation energy is lower along the boundary. They span 0.36 eV, or 15% of the largest.", "with_the_segregation_energy_counted": {"about": "That difference plus the segregation energy is the change in the activation energy of the flux of Zn, while it's dilute and in equilibrium with the perfect crystal. A strongly bound one soon fills its sites, and then gains less.", "easiest_direction_less_the_perfect_crystal_eV": {"r²SCAN": -2.23, "PBEsol": -2.54, "RPBE": -2.12}, "agreement": "The methods agree on the sign. In r²SCAN, PBEsol and RPBE that flux has a lower activation energy along the boundary. They span 0.42 eV, or 17% of the largest."}, "log10_rates": {"about": "The common logarithm of (kT/h) exp(−E/kT), per second, with that activation energy as E. The prefactor is assumed, and entropies and correlation are left out, so it may be off by a few powers of ten.", "at_100_C": {"easiest direction": {"r²SCAN": -5.9, "PBEsol": -7.1, "RPBE": -4.3, "spread": 2.8}, "perfect crystal": {"r²SCAN": -34.1, "PBEsol": -38.6, "RPBE": -30.9, "spread": 7.7}}, "at_400_C": {"easiest direction": {"r²SCAN": 2.7, "PBEsol": 2.1, "RPBE": 3.6, "spread": 1.5}, "perfect crystal": {"r²SCAN": -12.9, "PBEsol": -15.4, "RPBE": -11.1, "spread": 4.3}}}}, "structures": {"of": "Zn as an interstitial, or on a site beside an interstitial Rh atom, at the boundary, relaxed in r²SCAN", "cell_A": [[7.6012, 6.0093, 0.0], [-7.6012, 6.0093, 0.0], [0.0, 0.0, 23.541]], "boundary_at_z_A": 11.77, "symbols": "Rh Rh Rh Rh Rh Rh Rh Rh Rh Rh Rh Rh Rh Rh Rh Rh Rh Rh Rh Rh Rh Rh Rh Rh Rh Rh Rh Rh Rh Rh Rh Rh Rh Rh Rh Rh Rh Rh Rh Rh Rh Rh Rh Rh Rh Rh Rh Rh Rh Rh Rh Rh Rh Rh Rh Rh Rh Rh Rh Rh Rh Rh Rh Rh Rh Rh Rh Rh Rh Rh Rh Rh Rh Rh Rh Rh Rh Rh Rh Rh Rh Rh Rh Rh Rh Rh Rh Rh Rh Rh Rh Rh Rh Rh Rh Rh Rh Rh Rh Rh Rh Rh Rh Rh Rh Rh Rh Rh Rh Rh Rh Rh Rh Rh Rh Rh Rh Rh Rh Rh Rh Rh Rh Rh Rh Rh Rh Rh Rh Rh Rh Rh Rh Rh Rh Rh Rh Rh Rh Rh Rh Rh Rh Rh Rh Rh Rh Rh Rh Rh Rh Rh Zn", "lowest_form_A": [[-1.9, 8.8, 0.58], [-3.8, 6.89, 0.99], [-1.9, 11.11, 1.77], [-1.9, 8.11, 21.77], [-3.8, 9.9, 22.55], [-1.9, 11.8, 22.96], [1.9, 2.79, 0.58], [0.0, 0.88, 0.99], [1.9, 5.11, 1.77], [1.9, 2.1, 21.77], [0.0, 3.89, 22.55], [1.9, 5.79, 22.96], [1.9, 8.8, 0.58], [0.0, 6.89, 0.99], [1.9, 11.11, 1.77], [1.9, 8.11, 21.77], [0.0, 9.9, 22.55], [1.9, 11.8, 22.96], [5.7, 8.8, 0.58], [3.8, 6.89, 0.99], [5.7, 11.11, 1.77], [5.7, 8.11, 21.77], [3.8, 9.9, 22.55], [5.7, 11.8, 22.96], [-3.8, 9.31, 2.25], [-1.9, 7.5, 2.84], [-3.8, 11.7, 3.47], [-1.9, 9.89, 4.09], [-3.81, 8.09, 4.67], [-1.91, 6.3, 5.24], [-3.79, 10.49, 5.86], [-1.88, 8.68, 6.46], [-3.81, 6.89, 7.05], [-1.88, 11.1, 7.64], [-3.76, 9.26, 8.2], [-1.9, 7.46, 8.88], [-3.79, 11.71, 9.41], [-1.9, 9.84, 9.96], [-3.77, 8.05, 10.76], [-1.91, 6.15, 11.19], [-1.92, 9.24, 12.35], [-3.81, 11.16, 12.86], [-1.92, 6.94, 13.56], [-3.78, 8.74, 14.1], [-1.89, 10.53, 14.65], [-3.81, 6.34, 15.28], [-1.9, 8.14, 15.91], [-3.8, 9.94, 16.48], [-1.9, 11.73, 17.05], [-3.8, 7.52, 17.67], [-1.9, 9.33, 18.3], [-3.8, 11.12, 18.87], [-1.91, 6.91, 19.45], [-3.8, 8.71, 20.07], [-1.9, 10.52, 20.7], [-3.8, 6.31, 21.28], [0.0, 3.29, 2.26], [1.9, 1.5, 2.84], [0.0, 5.68, 3.48], [1.9, 3.88, 4.1], [0.0, 2.08, 4.68], [1.89, 0.29, 5.25], [-0.0, 4.48, 5.86], [1.89, 2.67, 6.51], [-0.0, 0.89, 7.1], [1.9, 5.08, 7.62], [-0.0, 3.29, 8.31], [1.88, 1.46, 8.94], [-0.0, 5.75, 9.41], [2.15, 3.87, 9.95], [-0.0, 1.46, 11.71], [2.04, 0.04, 11.19], [2.0, 3.26, 12.37], [-0.0, 5.27, 12.92], [1.9, 0.94, 13.52], [-0.0, 2.78, 14.06], [1.9, 4.53, 14.68], [-0.0, 0.33, 15.26], [1.89, 2.13, 15.9], [-0.0, 3.92, 16.49], [1.89, 5.72, 17.07], [-0.0, 1.51, 17.67], [1.9, 3.32, 18.3], [-0.0, 5.12, 18.88], [1.9, 0.89, 19.44], [-0.0, 2.7, 20.07], [1.9, 4.51, 20.7], [0.0, 0.3, 21.28], [0.0, 9.31, 2.25], [1.9, 7.5, 2.84], [0.0, 11.7, 3.47], [1.9, 9.89, 4.09], [0.0, 8.09, 4.64], [1.91, 6.3, 5.24], [-0.0, 10.5, 5.86], [1.88, 8.68, 6.46], [-0.0, 6.89, 7.02], [1.87, 11.1, 7.64], [-0.0, 9.28, 8.26], [1.89, 7.46, 8.88], [-0.0, 11.69, 9.52], [1.9, 9.84, 9.96], [-0.0, 8.09, 10.78], [1.9, 6.15, 11.19], [1.92, 9.24, 12.35], [-0.0, 11.07, 12.79], [1.91, 6.94, 13.56], [-0.0, 8.72, 14.04], [1.89, 10.53, 14.65], [-0.0, 6.35, 15.32], [1.89, 8.14, 15.91], [-0.0, 9.94, 16.47], [1.89, 11.73, 17.05], [-0.0, 7.53, 17.69], [1.9, 9.33, 18.3], [-0.0, 11.12, 18.87], [1.9, 6.91, 19.45], [-0.0, 8.71, 20.08], [1.9, 10.52, 20.7], [-0.0, 6.31, 21.28], [3.8, 9.31, 2.25], [5.7, 7.51, 2.84], [3.8, 11.7, 3.47], [5.7, 9.89, 4.1], [3.81, 8.09, 4.67], [5.71, 6.3, 5.25], [3.79, 10.49, 5.86], [5.71, 8.68, 6.51], [3.81, 6.89, 7.05], [5.7, 11.09, 7.62], [3.75, 9.27, 8.2], [5.72, 7.47, 8.94], [3.79, 11.71, 9.41], [5.45, 9.88, 9.95], [3.77, 8.05, 10.76], [5.56, 6.05, 11.19], [5.59, 9.27, 12.37], [3.8, 11.16, 12.86], [5.7, 6.94, 13.52], [3.78, 8.74, 14.1], [5.7, 10.54, 14.68], [3.81, 6.34, 15.28], [5.71, 8.14, 15.9], [3.79, 9.94, 16.48], [5.7, 11.73, 17.07], [3.8, 7.52, 17.67], [5.7, 9.33, 18.3], [3.8, 11.12, 18.87], [5.7, 6.9, 19.44], [3.8, 8.71, 20.07], [5.7, 10.52, 20.7], [3.8, 6.31, 21.28], [-0.0, 3.79, 10.97]], "top_of_the_easiest_route_A": [[-1.9, 8.8, 0.58], [-3.8, 6.89, 0.99], [-1.9, 11.11, 1.77], [-1.9, 8.11, 21.77], [-3.8, 9.9, 22.55], [-1.9, 11.8, 22.96], [1.9, 2.79, 0.58], [0.0, 0.88, 0.99], [1.9, 5.11, 1.77], [1.9, 2.1, 21.77], [0.0, 3.89, 22.55], [1.9, 5.79, 22.96], [1.9, 8.8, 0.58], [0.0, 6.89, 0.99], [1.9, 11.11, 1.77], [1.9, 8.11, 21.77], [0.0, 9.9, 22.55], [1.9, 11.8, 22.96], [5.7, 8.8, 0.58], [3.8, 6.89, 0.99], [5.7, 11.11, 1.77], [5.7, 8.11, 21.77], [3.8, 9.9, 22.55], [5.7, 11.8, 22.96], [-3.8, 9.31, 2.26], [-1.9, 7.51, 2.84], [-3.8, 11.71, 3.48], [-1.9, 9.9, 4.09], [-3.82, 8.11, 4.67], [-1.92, 6.32, 5.24], [-3.8, 10.52, 5.85], [-1.89, 8.7, 6.46], [-3.83, 6.91, 7.08], [-1.9, 11.13, 7.64], [-3.78, 9.3, 8.16], [-1.97, 7.49, 8.93], [-3.78, 11.87, 9.38], [-1.97, 9.87, 9.98], [-3.74, 7.82, 11.2], [-1.81, 6.09, 11.19], [-1.86, 9.24, 12.37], [-3.83, 11.06, 12.78], [-1.87, 6.9, 13.55], [-3.74, 8.69, 14.09], [-1.9, 10.51, 14.65], [-3.79, 6.3, 15.28], [-1.88, 8.1, 15.91], [-3.79, 9.91, 16.49], [-1.89, 11.7, 17.07], [-3.8, 7.5, 17.67], [-1.9, 9.31, 18.3], [-3.8, 11.11, 18.88], [-1.9, 6.89, 19.45], [-3.8, 8.7, 20.07], [-1.9, 10.51, 20.7], [-3.8, 6.3, 21.28], [-0.0, 3.3, 2.26], [1.9, 1.5, 2.85], [-0.0, 5.7, 3.47], [1.9, 3.89, 4.1], [-0.0, 2.1, 4.68], [1.89, 0.3, 5.26], [-0.0, 4.52, 5.85], [1.88, 2.7, 6.51], [0.0, 0.91, 7.11], [1.91, 5.07, 7.69], [-0.03, 3.32, 8.2], [1.86, 1.58, 9.05], [-0.01, 5.82, 9.39], [2.71, 3.89, 10.3], [0.29, 3.64, 10.69], [1.97, -0.01, 11.2], [1.92, 3.19, 12.52], [0.04, 5.13, 12.84], [1.91, 0.85, 13.56], [-0.03, 2.72, 14.12], [1.92, 4.5, 14.72], [-0.01, 0.28, 15.27], [1.91, 2.1, 15.9], [0.0, 3.9, 16.51], [1.9, 5.7, 17.07], [0.0, 1.49, 17.67], [1.91, 3.3, 18.3], [0.0, 5.1, 18.89], [1.9, 0.88, 19.44], [0.0, 2.69, 20.07], [1.9, 4.5, 20.7], [0.0, 0.29, 21.28], [-0.0, 9.32, 2.25], [1.9, 7.51, 2.85], [-0.0, 11.71, 3.47], [1.89, 9.9, 4.09], [-0.01, 8.11, 4.64], [1.9, 6.32, 5.26], [-0.01, 10.52, 5.87], [1.87, 8.72, 6.46], [-0.02, 6.92, 7.03], [1.87, 11.15, 7.68], [-0.03, 9.3, 8.27], [1.87, 7.5, 8.84], [-0.02, 11.7, 9.52], [1.88, 9.84, 9.96], [-0.04, 8.12, 10.75], [1.89, 6.25, 11.18], [1.91, 9.13, 12.35], [0.02, 11.03, 12.8], [-0.02, 1.44, 11.77], [0.01, 8.69, 14.08], [1.9, 10.47, 14.64], [-0.0, 6.29, 15.3], [1.91, 8.1, 15.91], [0.01, 9.9, 16.47], [1.9, 11.71, 17.04], [0.01, 7.5, 17.68], [1.91, 9.31, 18.29], [-0.0, 11.1, 18.86], [1.9, 6.89, 19.45], [0.0, 8.7, 20.07], [1.9, 10.51, 20.69], [0.0, 6.3, 21.29], [3.8, 9.31, 2.25], [5.7, 7.51, 2.84], [3.79, 11.71, 3.47], [5.69, 9.9, 4.1], [3.8, 8.12, 4.66], [5.7, 6.32, 5.25], [3.77, 10.52, 5.87], [5.69, 8.71, 6.48], [3.8, 6.92, 7.03], [5.68, 11.14, 7.61], [3.76, 9.3, 8.22], [5.75, 7.51, 8.91], [3.78, 11.72, 9.46], [5.53, 9.9, 9.92], [3.82, 8.14, 10.76], [5.55, 6.1, 11.19], [5.69, 9.29, 12.33], [3.81, 11.11, 12.83], [5.68, 6.91, 13.53], [3.82, 8.72, 14.07], [5.71, 10.52, 14.67], [3.82, 6.3, 15.26], [5.69, 8.11, 15.91], [3.8, 9.9, 16.47], [5.7, 11.69, 17.08], [3.8, 7.49, 17.67], [5.7, 9.3, 18.3], [3.81, 11.1, 18.86], [5.7, 6.89, 19.45], [3.8, 8.7, 20.07], [5.7, 10.51, 20.7], [3.8, 6.3, 21.29], [1.92, 6.88, 13.58]]}, "notes_on_the_results": {"doubts": ["For Zn as an interstitial, or on a site beside an interstitial Rh atom, at the boundary: its highest hop along [001] moves 7 atoms at once, by 9.6 Å in all, in a cell only 9.7 Å wide, so its barrier may depend on that width.", "For Zn as an interstitial, or on a site beside an interstitial Rh atom, at the boundary: its highest hop along [1-30] moves 7 atoms at once, by 10.2 Å in all, in a cell only 9.7 Å wide, so its barrier may depend on that width."]}, "run_times": ["search for forms and paths on the learned potential PET-MAD, 27 runs (107 to 153 atoms): 3 to 2,204 s each on 8 vCPUs (AMD EPYC, AMD EPYC 9755, Intel Xeon).", "search for forms and paths on the learned potential PET-MAD, 4 runs (151 to 153 atoms): 37 to 4,863 s each on 16 vCPUs (AMD EPYC, AMD EPYC 9755, Intel Xeon).", "force constants on the learned potential PET-MAD, from which DFT's optimiser starts, 26 runs (151 to 153 atoms): 45 to 295 s each on 8 vCPUs (AMD EPYC, AMD EPYC 9755, Intel Xeon).", "r²SCAN relaxations of forms, paths and saddles in the DFT code, 32 runs (151 to 153 atoms): 9 to 148 s each on one H100.", "r²SCAN single point, with a search for lower electronic states, in the DFT code, 36 runs (107 to 153 atoms): 33 to 75 s each on one H100.", "PBEsol stresses of the perfect crystal, for its lattice, in the DFT code (1 atoms): 6 s on 16 vCPUs (AMD EPYC).", "PBEsol single point, with a search for lower electronic states, in the DFT code, 10 runs (151 to 153 atoms): 23 to 29 s each on one H100.", "RPBE stresses of the perfect crystal, for its lattice, in the DFT code (1 atoms): 5 s on 16 vCPUs (AMD EPYC).", "RPBE single point, with a search for lower electronic states, in the DFT code, 10 runs (151 to 153 atoms): 25 to 42 s each on one H100.", "r²SCAN single point, with a search for lower electronic states, in the DFT code, 2 runs (108 to 152 atoms): 39 to 40 s each on one H200.", "PBEsol single point, with a search for lower electronic states, in the DFT code (152 atoms): 24 s on one H200.", "RPBE single point, with a search for lower electronic states, in the DFT code (152 atoms): 23 s on one H200.", "r²SCAN relaxations of forms, paths and saddles in the DFT code, 6 runs (107 to 108 atoms): 239 to 545 s each on 8 vCPUs (AMD EPYC, AMD EPYC 9755).", "PBEsol single point, with a search for lower electronic states, in the DFT code, 5 runs (107 to 108 atoms): 139 to 459 s each on 8 vCPUs (AMD EPYC, AMD EPYC 9755).", "RPBE single point, with a search for lower electronic states, in the DFT code, 5 runs (107 to 108 atoms): 259 to 448 s each on 8 vCPUs (AMD EPYC, AMD EPYC 9755)."]}